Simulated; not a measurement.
{"film": "amorphous InGaZnO₄", "defect": "one F in place of an O", "series": "F atoms in place of O in amorphous InGaZnO₄, from site to site", "method": "Plane-wave PAW DFT in our DFT code, at the one k-point (¼, ¼, ¼) and at the film's own fixed lattice. r²SCAN found the structures, with the middle of a smooth cutoff at 330 eV in the searches and then at 540 eV. HSE06, DD-PBE0 and HISS are single points at those structures, at 510 eV. DD-PBE0 has 1/ε∞ = 0.276 of exact exchange, by the film's calculated ε∞, and HISS is a double range-separated hybrid. An even number of electrons was relaxed without spin, and then tested for a lower magnetic state in r²SCAN, but not in the hybrids. \"HSE06, relaxed\" is no single point, but has each structure converged again in HSE06. At each charge DFT relaxed starting structures about the site. Where a first round of those gave a form of the wanted sort, with an even number of electrons, a learned potential proposed more. The lowest form of that sort was taken, which needn't be the lowest in the cell. Where hops were searched, it then settled, step by step, into any lower minimum that it reaches with its charge kept, either over less than 0.2 eV or, if that minimum is no hop away, by a way no higher than its lowest hop. The film wasn't annealed about it. At +1 it's the ion F⁻ at the chosen O's site, or within 2.5 Å of it. At −1, r²SCAN searched for a form that traps two further electrons on metals, of which one lies within 4.2 Å of that site or of the ion. Where there is none, or the level (+1/−1) lies over the conduction edge, it's a shallow donor as far as this search shows, and any such trap is at most metastable. Its starts had the ion at or beside its site, so that form and level are for an ion that has had no time to diffuse away. Parting into a neutral vacancy and a distant ion is often lower, and is estimated apart, where both were calculated. That adds the vacancy's formation energy to that of the added ion that is its cell's lowest in r²SCAN, with no interaction or barrier. Charge 0 wasn't searched, since all three traps of one electron that we tested gave it to the band in a larger cell. A hop moves the defect by over 1.5 Å, or changes which anions are bonded to each other. It keeps its charge all the way, and in r²SCAN has a barrier back of at least 0.15 eV. Ways on which the charge leaves for a band weren't aimed at, and don't count. A move of under 2.5 Å counts only if the ion both loses a metal and gains one. Changing places with an O was hardly searched. A hop may only cross the void that it's in, and leaving that can take several times as much, so the lowest doesn't show how mobile it is. Its hops were aimed at places between the film's atoms. Most leave its own site vacant, though an O may move in. Those by way of a second vacancy, which may be far lower, weren't searched. A hop's barrier is r²SCAN's highest saddle over the start, with no zero-point energy or correction for images. Where it has several, those within 0.1 eV of that one were tested too, and some lower ones, as where its prefactor is large. Its rate adds the waiting time over any of them that lengthens the wait by a quarter or more in some method. An untested one may still be the slowest. A rate is along that one way, and counts no time in any minimum but the start. A hop's end may fall further. A single hop may be undone, so these aren't the activation energies of diffusion. Climbing-image nudged elastic bands (NEBs) ran towards the likeliest neighbouring minima. A saddle was sought at each hump, and any that converged was relaxed down both sides, until saddles, or NEBs with no hump, joined the two ends, or a few rounds had run. The lowest hops found are given, with each sort of end in turn. Rates are from harmonic transition-state theory with quantum modes and no thermal expansion, times Skodje and Truhlar's tunnelling factor for a parabolic barrier. A prefactor is one saddle's rate divided by exp(−barrier/kT), so it includes the zero-point energy, which the barrier leaves out. Every method's rate has r²SCAN's prefactor, in which any other mode within 15 cm⁻¹ of zero counts as 15. The modes are the whole cell's, at the lower cutoff. Structures and charges are r²SCAN's. A way that was still unjoined after a few rounds of NEBs was dropped, unless those put it under every joined hop, in which case more were run. In, Ga and Zn count as bonded to O, F or N within 2.65, 2.35 and 2.5 Å, and to Cl within 0.35 more. Two anions are bonded within 2.1 Å, or 2.3 with Cl. A metal's count of O leaves out an added O₂. Its bond to O is broken or made if it passes that length by 0.15 Å on both sides.", "film's_making": "The film is modelled by 8 cubic, periodic and stoichiometric cells of 168 atoms, with no surface and no hydrogen of their own. A learned potential cooled each from a melt, at 10 K/ps from 1,900 to 700 K, at no pressure. r²SCAN relaxed the cells to zero pressure, though a cube keeps a shear stress of about 1 GPa, and aged them: it put a vacancy (neutral, and +2) or a proton at each O, or a hydride beside each metal atom, relaxed, undid that and relaxed again, and kept any form that was over 0.04 eV lower with no O–O or metal–metal bond. A wider search can still find lower ones. A sputtered or ALD film isn't made so, and its structure may differ.", "known_errors": "At 14 sites of seven such defects in two compositions, r²SCAN's search was repeated with about twice the starts and paths. Two, of F and Cl in an O's place, found lower starts and hadn't ended. Of the others' 14 lowest barriers, eight stayed within 0.05 eV, and six fell, by 3 to 23%, so a lower hop is often missed. Converged again in cells four times as large, in r²SCAN at the lower cutoff, 13 barriers moved by 0.06 eV (root mean square; 4% of their mean), and one of them by about 20%. Another, which moves 26 atoms, didn't converge there. At the same structures, 94 r²SCAN barriers, none of them O₂'s, differed in VASP by 0.05 eV (root mean square; 4% of their mean), and the oxide ion's by 9%. Against the RPA at the same structures, 131 barriers of F, Cl, N₂ and the oxide ion differed by 8% in r²SCAN, 4% in HSE06, 5% in DD-PBE0 and 14% in HISS (root mean squares, over their mean of 1.3 eV). These defects' prefactors weren't tested, and nor was the harmonic approximation.", "lab_check": "We know of no measured barrier or rate that is surely this defect's, so these values are unchecked.", "cell": {"atoms": "In24 Ga24 Zn24 O96", "side_Å": 12.93, "film's_density_g/cm³": 5.84}, "site": "cell 1, site 81 (InGa2), an O that was chosen at random, apart from its cell's others", "charges": [{"charge": "+1", "start": {"it_is": "a fluoride ion", "its_anions": [{"atom": "F", "its_metals_(and_how_many_O_each_has)": "Ga at 2.08 Å (4 O), Ga at 2.20 Å (4 O), In at 2.22 Å (5 O)", "Bader_charge_e": -0.8}]}, "search": "36 relaxations at neighbouring places, 25 NEBs and 25 saddles, some of which may be the same", "hops": [{"hop": "F moves to another place", "its_move_Å": 2.35, "its_metals": {"kept": "Ga", "lost": "InGa", "gained": "InZn"}, "from_its_site_at_the_start_and_the_end_Å": [0.2, 2.4], "an_O_ends_within_1_Å_of_where_it_was": false, "saddles_on_the_way": 3, "film's_change": {"furthest_move": "F by 2.35 Å", "move_over_0.5_Å": "1 F, 3 O and 1 Zn", "bonds_broken": "2 In–O, 1 Ga–O and 2 Zn–O", "bonds_made": "2 In–O, 1 Ga–O and 2 Zn–O"}, "saddle": {"its_unstable_mode_moves_most": "F", "its_anions": [{"atom": "F", "its_metals_(and_how_many_O_each_has)": "Ga at 2.04 Å (4 O), Zn at 2.34 Å (4 O), In at 2.60 Å (6 O)", "Bader_charge_e": -0.83}], "atoms_within_3.5_Å_of_the_moving_F_xyz": "F 0.00 0.00 0.00; Ga -1.17 0.47 -1.60; Zn 0.69 -1.00 2.00; O -2.43 -0.11 -0.27; O 2.18 -0.93 0.77; In 1.69 -1.41 -1.37; O -0.04 -0.59 -2.58; O -0.33 2.13 -1.67; Ga -2.05 -1.84 0.34; In -0.71 2.73 0.33; O -0.73 -2.31 1.60; O 1.05 2.39 1.45; O 2.51 0.57 -1.54; In 2.88 1.18 0.51; O 0.05 0.15 3.41", "imaginary_wavenumber_cm⁻¹": 114}, "end": {"it_is": "a fluoride ion", "its_anions": [{"atom": "F", "its_metals_(and_how_many_O_each_has)": "Ga at 2.16 Å (4 O), In at 2.22 Å (5 O), Zn at 2.38 Å (4 O)", "Bader_charge_e": -0.81}]}, "end_over_the_start_eV": {"r²SCAN": 1.13, "HSE06": 1.21, "DD-PBE0": 1.22, "HISS": 1.32, "HSE06, relaxed": 1.2}, "barrier_eV": {"r²SCAN": 1.3, "HSE06": 1.37, "DD-PBE0": 1.38, "HISS": 1.47, "HSE06, relaxed": 1.35}, "barrier's_range_across_methods": {"eV": 0.18, "percent_of_their_mean": 13}, "zero-point_change_eV": -0.04, "rates": {"100 °C": {"prefactor_THz": 94.0, "log10_of_the_rate_per_second": {"r²SCAN": -3.5, "HSE06": -4.5, "DD-PBE0": -4.7, "HISS": -5.9, "HSE06, relaxed": -4.3}, "range_in_decades": 2.4}, "250 °C": {"prefactor_THz": 88.0, "log10_of_the_rate_per_second": {"r²SCAN": 1.5, "HSE06": 0.8, "DD-PBE0": 0.6, "HISS": -0.2, "HSE06, relaxed": 0.9}, "range_in_decades": 1.7}, "400 °C": {"prefactor_THz": 86.0, "log10_of_the_rate_per_second": {"r²SCAN": 4.2, "HSE06": 3.7, "DD-PBE0": 3.6, "HISS": 2.9, "HSE06, relaxed": 3.8}, "range_in_decades": 1.3}}}], "barriers_of_the_other_hops_that_were_found,_in_r²SCAN_at_the_lower_cutoff_eV": [1.5, 1.8, 2.34, 2.39, 2.7, 3.34], "notes": ["While its hops were searched, it settled 0.17 eV under the first search's lowest form, in r²SCAN, and they start from there.", "r²SCAN's search also met a minimum 0.21 eV under the start, with the defect 2.9 Å away and 4 of the atoms moved by over 0.5 Å."]}], "note_on_the_runs": "A run of rough relaxations has up to four, with the time of all and the steps of the longest.", "run_times": ["rough r²SCAN relaxations of a search, in our DFT code, 10 runs (168 atoms): 388 to 1,882 s each on 4 vCPUs (AMD EPYC, Intel Xeon).", "rough r²SCAN bands, with their saddles and descents, in our DFT code, 25 runs (168 atoms): 403 to 5,669 s each on 4 vCPUs (AMD EPYC, Intel Xeon).", "r²SCAN saddle search and single point, in our DFT code (168 atoms): 267 s on 8 vCPUs (Intel Xeon).", "single points in HSE06, DD-PBE0, HISS, with the search for lower states, in our DFT code, 2 runs (168 atoms): 42 to 60 s each on one H100.", "HSE06 saddle search and single point, in our DFT code (168 atoms): 32 s on one H100.", "r²SCAN relaxation and single point, in our DFT code (168 atoms): 247 s on 8 vCPUs (AMD EPYC).", "HSE06 relaxation and single point, in our DFT code (168 atoms): 24 s on one H100.", "the whole cell's rough r²SCAN force constants, by finite differences, in our DFT code, 2 runs (168 atoms): 205 to 207 s each on one H100."]}